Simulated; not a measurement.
{"title": "Diffusion of Re through ZrC, as an interstitial", "series": ["Guests in ZrC, between the sites", "Re in conducting carbides, between the sites"], "method": "Plane-wave PAW DFT in our DFT code, in a neutral periodic cell of the ideal crystal, of fixed size, at 0 K, with no zero-point energy or spin–orbit coupling. The learned potential PET-OMat-S 1.0 proposed starting structures, and gives none of the values. r²SCAN relaxed them with quicker settings: a 2×2×2 k-mesh, a smearing of 0.2 eV, coarser grids, larger cores for a host's late metals, and plane waves that fade out around 390 eV. r²SCAN's energies are single points at those structures, on a 5×5×5 mesh (interpolated from a coarser one) with that cutoff at 450 eV and a search for lower electronic and magnetic states, and are extrapolated from a smearing of 0.1 eV to none. PBEsol, RPBE and optB86b-vdW gave single points on the coarse mesh, with spin only where r²SCAN has moments and with those structures stretched to each one's own lattice, and take r²SCAN's correction for the mesh.", "search": "The potential found 10 forms and tried 50 paths between them. r²SCAN then made 15 relaxations, screened the saddles that could matter by single points, and made 5 climbing-image elastic bands, from bent starts. No saddle's vibrations were calculated. The search lets the guest push out a host atom that stays near, but adds no other defect to the ideal crystal. This is diffusion through the perfect lattice, while in a real film grain boundaries are often much faster.", "definitions": "The migration barrier is the highest saddle of the lowest path found on which the guest can travel without end, over the defect's lowest form. The highest saddle over the guest's own element is the solution energy plus the barrier. The guest comes from hexagonal close-packed Re. The host's formation energy takes its carbon from diamond. A relaxation volume is by how much the defect would swell a free crystal, and directions are on the conventional cell's three axes.", "known_errors": "Interstitials' barriers in compounds haven't been checked against measurements. In tests, a final mesh 1.6 times as dense moved 9 barriers by 0.01 eV on average (0.4% of their size, and 0.03 eV at most), and 21 vacancies' formation energies by 0.03 eV on average (1.4% of their size, and 0.13 eV at most). Cells of twice the size moved 14 barriers by 0.09 eV on average (3.0% of their size, and 0.39 eV at most), and 12 vacancies' formation energies by 0.07 eV on average (2.3% of their size, and 0.29 eV at most). VASP in our DFT code's place moved 7 barriers by 0.01 eV on average (0.3% of their size, and 0.02 eV at most), and 4 vacancies' formation energies by 0.01 eV on average (0.3% of their size, and 0.02 eV at most). The search can miss a lower path or form. Of 53 routes that a test searched again, twice as hard and with other potentials, 4 ended with a saddle or a resting form over 0.1 eV lower, and 2 with one that much higher, by up to 23% of the barrier. ", "host": {"name": "ZrC", "structure": "rock salt", "space_group": "Fm-3m (225)", "r²SCAN lattice constants, Å": [4.712, 4.712, 4.712], "r²SCAN bulk modulus, GPa": 230, "supercell": "128 sites, at least 13.33 Å from their images", "formation energy, eV per atom": {"r²SCAN": -1.06, "PBEsol": -0.93, "RPBE": -0.92, "optB86b-vdW": -0.99}, "r²SCAN mean Bader charges, e": {"Zr": 2.0, "C": -2.0}, "r²SCAN chemical potentials, in eV from the pure elements'": {"Zr-rich (where C vacancies cost nothing)": {"Zr": -0.98, "C": -1.14}, "C-rich": {"Zr": -2.13, "C": 0.0}}}, "values": {"migration barrier, eV": {"r²SCAN": 0.56, "PBEsol": 0.26, "RPBE": 0.44, "optB86b-vdW": 0.31}, "solution energy, eV": {"r²SCAN": 8.63, "PBEsol": 9.06, "RPBE": 8.48, "optB86b-vdW": 8.98}, "highest saddle over the guest's own element, eV": {"r²SCAN": 9.19, "PBEsol": 9.32, "RPBE": 8.91, "optB86b-vdW": 9.29}, "directions": "That barrier is for travel in all three dimensions.", "agreement": "r²SCAN, PBEsol, RPBE and optB86b-vdW put the migration barrier from 0.26 to 0.56 eV, a spread of 54% of r²SCAN's value."}, "rates": {"about": "Each is log₁₀ of a rate in s⁻¹, as ν exp(−E/kT) with that functional's energy. ν is 4.1 THz, the frequency in a sine-shaped well of the limiting hop's r²SCAN height, length and mass. That leaves out the entropy and the number of equivalent hops, which can add two or more decades, and an error of 0.1 eV is 0.75 decades at 400 °C. Where the barrier is under a few kT, this law doesn't hold.", "one interstitial's passages over the highest saddle": {"100 °C": {"r²SCAN": 5.1, "PBEsol": 9.1, "RPBE": 6.7, "optB86b-vdW": 8.4}, "400 °C": {"r²SCAN": 8.4, "PBEsol": 10.7, "RPBE": 9.3, "optB86b-vdW": 10.3}, "800 °C": {"r²SCAN": 10.0, "PBEsol": 11.4, "RPBE": 10.5, "optB86b-vdW": 11.1}}}, "the lowest form, in r²SCAN": {"form": "The guest lies off the sites, 2.03 Å from the nearest.", "guest's nearest atoms' distances, Å": {"C": [1.96, 1.96, 1.96, 1.96], "Zr": [2.51, 2.51, 2.51, 2.51]}, "guest's Bader charge, e": 0.79, "guest's Bader volume, Å³": 12.2, "guest's moment, μB": 0.0, "relaxation volume, Å³": 28.6, "atoms around the guest (x y z from it, Å)": "C -1.14 1.13 1.13; C 1.13 -1.14 1.13; C 1.13 1.13 -1.14; C -1.13 -1.13 -1.13; Zr 1.45 1.45 1.45; Zr 1.44 -1.46 -1.46; Zr -1.46 1.44 -1.46; Zr -1.46 -1.46 1.44"}, "the highest saddle, in r²SCAN": {"on a hop in which": "the guest moves 0.7 Å, an atom of Zr moves 0.69 Å and an atom of C moves 0.61 Å", "guest's nearest atoms' distances, Å": {"C": [1.93, 1.93, 2.07], "Zr": [2.25]}, "guest's Bader charge, e": 0.63, "guest's Bader volume, Å³": 13.7, "guest's moment, μB": 0.0, "relaxation volume, Å³": 26.1, "atoms around the guest (x y z from it, Å)": "C -0.77 -1.76 0.19; C 1.76 0.77 0.19; C -0.73 0.73 -1.79; Zr -1.58 1.57 0.36; Zr 1.79 -1.78 0.20; C -0.77 0.77 2.33; Zr 1.66 0.80 -2.21; Zr -0.81 -1.66 -2.21; Zr -0.80 -1.59 2.54; Zr 1.59 0.80 2.54; C 1.60 -1.60 -2.17; C 1.60 -1.60 2.56"}, "path": {"about": "Energies here are r²SCAN's with the quicker settings, over form A, which is the lowest with the final ones. These hops can be repeated without end, and each round advances the guest by 1.67 Å along [1 -1 0] on average.", "forms": {"A": {"energy, eV": 0.0, "form": "The guest lies off the sites, 2.03 Å from the nearest."}, "B": {"energy, eV": 0.16, "form": "The guest lies off the sites, 1.2 Å from the nearest. Empty or shared site: Zr (1.2 Å from the guest). An atom of Zr (2.3 Å from the guest) lies off the sites, 2.12 Å from an atom of C."}, "C": {"energy, eV": 0.59, "form": "The guest lies off the sites, 1.1 Å from the nearest. Empty or shared site: Zr (1.1 Å from the guest). An atom of Zr (2.3 Å from the guest) lies off the sites, 2.07 Å from an atom of C."}}, "hops": [{"from": "A", "to": "B", "in which": "the guest moves 0.84 Å", "top, eV": 0.41}, {"from": "B", "to": "C", "in which": "the guest moves 0.7 Å, an atom of Zr moves 0.69 Å and an atom of C moves 0.61 Å", "top, eV": 0.64}, {"from": "C", "to": "B", "in which": "the guest moves 0.7 Å, an atom of Zr moves 0.69 Å and an atom of C moves 0.61 Å", "top, eV": 0.64}, {"from": "B", "to": "A", "in which": "the guest moves 0.84 Å", "top, eV": 0.41}]}, "run_times": ["r²SCAN relaxation of the perfect supercell, in our DFT code (128 atoms): 56 s on 16 vCPUs (AMD EPYC).", "r²SCAN single points at the full cutoff, on the fine mesh with a search for lower electronic states, and on the coarse mesh, in our DFT code (128 atoms): 455 s on 16 vCPUs (AMD EPYC).", "single points in PBEsol, RPBE, optB86b-vdW, in our DFT code (128 atoms): 121 s on 8 vCPUs (AMD EPYC).", "relaxations of a reference crystal or molecule in each functional, in our DFT code, 8 runs (2 to 8 atoms): 5 to 15 s each on 8 vCPUs (AMD EPYC).", "a search for forms and paths with the learned potential PET-OMat-S 1.0, which only proposes structures (129 atoms): 3,162 s on 8 vCPUs (AMD EPYC).", "a stretch of the search for the lowest path, which is many r²SCAN relaxations and elastic bands, in our DFT code (129 atoms): 129 s on one H100.", "r²SCAN single points at the full cutoff, on the fine mesh with a search for lower electronic states, and on the coarse mesh, in our DFT code, 3 runs (129 atoms): 30 to 37 s each on one H100.", "single points in PBEsol, RPBE, optB86b-vdW, in our DFT code (129 atoms): 20 s on one H100."]}